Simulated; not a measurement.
{"series": "Paramagnetic pairs with Al on a site of Zr in Hf₀.₅Zr₀.₅O₂ in hafnia's polar orthorhombic form, with Hf and Zr in alternate (001) planes, at the charge -1", "what_changes": "its partner (a small v is a vacancy)", "about": "These values are gathered from the members' own records, and the series may have further members that aren't given here. A pair of members is compared in the methods that have both. The methods disagree on it if two put it in opposite orders, each by more than any stated margin, and it's otherwise too close to tell if one is within that margin. Signs are counted likewise. A percentage is null where the mean size is within the margin. Agreement between methods doesn't show that they're right.", "quantities": [{"quantity": "the principal hyperfine coupling of ¹⁷⁷Hf, for the shell and along the axis where it's largest in HSE06, in MHz", "methods_and_checks": ["These are calculated by DFT in VASP, in HSE06, a dielectric-dependent PBE0, r²SCAN and PBEsol, all at HSE06's static structure, with no spin–orbit coupling. Even in the hybrids, a small isotropic part can be off by tens of per cent or more for that reason, as each record's tests on radicals show. Each cell has one k-point. For the same spin density a coupling goes as 1/S. Against measured couplings, HSE06's median error in size was 7% for nuclei other than transition-metal guests' own, which passed our check, and 39% for those, which missed it: d³ and d⁵ ions were too small, and the d⁷ and d⁸ ions of Co, Ni and Cu too large."], "members": [{"member": "Al_Hf, S = 1/2", "note": "a small coupling of Zr is rough; never the lowest charge", "HSE06": -11.7, "DD-PBE0": -11.5, "r²SCAN": -12.2, "PBEsol": -10.9}, {"member": "Al_Zr, S = 1/2", "note": "a small coupling of Zr is rough; never the lowest charge", "HSE06": -12.5, "DD-PBE0": -11.8, "r²SCAN": -12.5, "PBEsol": -9.98}, {"member": "F_O, S = 1/2", "note": "on site 1 of O's 4 kinds (1 Hf and 2 Zr at a mean 2.11 Å in the crystal); a small coupling of Zr is rough; the PAW file's error in its metal's a is large", "HSE06": 31.5, "DD-PBE0": 32.1, "r²SCAN": 29.0, "PBEsol": 32.4}, {"member": "Ga_Hf, S = 1/2", "note": "a small coupling of Zr is rough; never the lowest charge", "HSE06": -1.81, "DD-PBE0": -1.63, "r²SCAN": -1.54, "PBEsol": -1.25}, {"member": "H_i, S = 1/2", "note": "a small coupling of Zr is rough; the PAW file's error in its metal's a is large; never the lowest charge", "HSE06": 29.9, "DD-PBE0": 30.5, "r²SCAN": 27.8, "PBEsol": 31.2}, {"member": "La_Hf, S = 1/2", "note": "a small coupling of Zr is rough; never the lowest charge", "HSE06": -24.6, "DD-PBE0": -23.0, "r²SCAN": -21.7, "PBEsol": -17.0}, {"member": "La_Zr, S = 1/2", "note": "a small coupling of Zr is rough; never the lowest charge", "HSE06": -24.7, "DD-PBE0": -23.4, "r²SCAN": -22.6, "PBEsol": -18.4}, {"member": "N_O, S = 1/2", "note": "on site 1 of O's 4 kinds (1 Hf and 2 Zr at a mean 2.11 Å in the crystal); a small coupling of Zr is rough", "HSE06": -22.0, "DD-PBE0": -21.2, "r²SCAN": -24.2, "PBEsol": -17.8}, {"member": "Sc_Hf, S = 1/2", "note": "a small coupling of Zr is rough; never the lowest charge", "HSE06": -2.43, "DD-PBE0": -2.32, "r²SCAN": -2.47, "PBEsol": -2.49}, {"member": "Ta_Hf, S = 1/2", "note": "a small coupling of Zr is rough; the PAW file's error in its metal's a is large", "HSE06": 18.6, "DD-PBE0": 19.0, "r²SCAN": 18.3, "PBEsol": 20.5}, {"member": "W_Hf, S = 1", "note": "a small coupling of Zr is rough; the PAW file's error in its metal's a is large", "HSE06": 7.56, "DD-PBE0": 7.71, "r²SCAN": 7.43, "PBEsol": 8.43}, {"member": "Y_Hf, S = 1/2", "note": "a small coupling of Zr is rough; never the lowest charge", "HSE06": -2.31, "DD-PBE0": -2.23, "r²SCAN": -2.47, "PBEsol": -2.59}, {"member": "Y_Zr, S = 1/2", "note": "a small coupling of Zr is rough; never the lowest charge", "HSE06": -10.3, "DD-PBE0": -9.71, "r²SCAN": -10.1, "PBEsol": -8.27}], "agreement": {"margin": 1.0, "all methods": {"on_each_member's_sign": {"agree": 13, "disagree": 0}, "on_each_pair's_order": {"agree": 71, "disagree": 2, "too_close_to_tell": 5}}, "DD-PBE0 against HSE06": {"on_each_member's_sign": {"agree": 13, "disagree": 0}, "on_each_pair's_order": {"agree": 73, "disagree": 0, "too_close_to_tell": 5}, "mean_difference": 0.562, "mean_absolute_difference_as_percent_of_the_mean_size": 3.7, "mean_absolute_difference_in_changes_between_members_as_percent_of_their_mean_size": 2.4}, "r²SCAN against HSE06": {"on_each_member's_sign": {"agree": 13, "disagree": 0}, "on_each_pair's_order": {"agree": 71, "disagree": 2, "too_close_to_tell": 5}, "mean_difference": -0.189, "mean_absolute_difference_as_percent_of_the_mean_size": 6.7, "mean_absolute_difference_in_changes_between_members_as_percent_of_their_mean_size": 7.7}, "PBEsol against HSE06": {"on_each_member's_sign": {"agree": 13, "disagree": 0}, "on_each_pair's_order": {"agree": 71, "disagree": 0, "too_close_to_tell": 7}, "mean_difference": 2.2, "mean_absolute_difference_as_percent_of_the_mean_size": 14.7, "mean_absolute_difference_in_changes_between_members_as_percent_of_their_mean_size": 11.9}}}, {"quantity": "the principal hyperfine coupling of ¹⁷O, for the shell and along the axis where it's largest in HSE06, in MHz", "methods_and_checks": ["These are calculated by DFT in VASP, in HSE06, a dielectric-dependent PBE0, r²SCAN and PBEsol, all at HSE06's static structure, with no spin–orbit coupling. Even in the hybrids, a small isotropic part can be off by tens of per cent or more for that reason, as each record's tests on radicals show. Each cell has one k-point. For the same spin density a coupling goes as 1/S. Against measured couplings, HSE06's median error in size was 7% for nuclei other than transition-metal guests' own, which passed our check, and 39% for those, which missed it: d³ and d⁵ ions were too small, and the d⁷ and d⁸ ions of Co, Ni and Cu too large."], "members": [{"member": "Al_Hf, S = 1/2", "note": "a small coupling of Zr is rough; never the lowest charge", "HSE06": -299.0, "DD-PBE0": -289.0, "r²SCAN": -325.0, "PBEsol": -213.0}, {"member": "Al_Zr, S = 1/2", "note": "a small coupling of Zr is rough; never the lowest charge", "HSE06": -281.0, "DD-PBE0": -271.0, "r²SCAN": -311.0, "PBEsol": -217.0}, {"member": "F_O, S = 1/2", "note": "on site 1 of O's 4 kinds (1 Hf and 2 Zr at a mean 2.11 Å in the crystal); a small coupling of Zr is rough; the PAW file's error in its metal's a is large", "HSE06": -21.0, "DD-PBE0": -20.8, "r²SCAN": -26.3, "PBEsol": -16.5}, {"member": "Ga_Hf, S = 1/2", "note": "a small coupling of Zr is rough; never the lowest charge", "HSE06": -311.0, "DD-PBE0": -303.0, "r²SCAN": -347.0, "PBEsol": -233.0}, {"member": "H_i, S = 1/2", "note": "a small coupling of Zr is rough; the PAW file's error in its metal's a is large; never the lowest charge", "HSE06": -24.3, "DD-PBE0": -24.8, "r²SCAN": -29.7, "PBEsol": -23.9}, {"member": "La_Hf, S = 1/2", "note": "a small coupling of Zr is rough; never the lowest charge", "HSE06": -226.0, "DD-PBE0": -219.0, "r²SCAN": -238.0, "PBEsol": -180.0}, {"member": "La_Zr, S = 1/2", "note": "a small coupling of Zr is rough; never the lowest charge", "HSE06": -249.0, "DD-PBE0": -241.0, "r²SCAN": -261.0, "PBEsol": -198.0}, {"member": "N_O, S = 1/2", "note": "on site 1 of O's 4 kinds (1 Hf and 2 Zr at a mean 2.11 Å in the crystal); a small coupling of Zr is rough", "HSE06": -27.5, "DD-PBE0": -27.5, "r²SCAN": -31.6, "PBEsol": -29.2}, {"member": "Sc_Hf, S = 1/2", "note": "a small coupling of Zr is rough; never the lowest charge", "HSE06": -306.0, "DD-PBE0": -297.0, "r²SCAN": -338.0, "PBEsol": -226.0}, {"member": "Ta_Hf, S = 1/2", "note": "a small coupling of Zr is rough; the PAW file's error in its metal's a is large", "HSE06": -8.85, "DD-PBE0": -8.91, "r²SCAN": -12.4, "PBEsol": -7.62}, {"member": "W_Hf, S = 1", "note": "a small coupling of Zr is rough; the PAW file's error in its metal's a is large", "HSE06": 6.94, "DD-PBE0": 6.8, "r²SCAN": 2.06, "PBEsol": 7.22}, {"member": "Y_Hf, S = 1/2", "note": "a small coupling of Zr is rough; never the lowest charge", "HSE06": -297.0, "DD-PBE0": -286.0, "r²SCAN": -322.0, "PBEsol": -214.0}, {"member": "Y_Zr, S = 1/2", "note": "a small coupling of Zr is rough; never the lowest charge", "HSE06": -277.0, "DD-PBE0": -266.0, "r²SCAN": -300.0, "PBEsol": -206.0}], "agreement": {"margin": 1.0, "all methods": {"on_each_member's_sign": {"agree": 13, "disagree": 0}, "on_each_pair's_order": {"agree": 75, "disagree": 2, "too_close_to_tell": 1}}, "DD-PBE0 against HSE06": {"on_each_member's_sign": {"agree": 13, "disagree": 0}, "on_each_pair's_order": {"agree": 78, "disagree": 0}, "mean_difference": 5.65, "mean_absolute_difference_as_percent_of_the_mean_size": 3.2, "mean_absolute_difference_in_changes_between_members_as_percent_of_their_mean_size": 3.6}, "r²SCAN against HSE06": {"on_each_member's_sign": {"agree": 13, "disagree": 0}, "on_each_pair's_order": {"agree": 78, "disagree": 0}, "mean_difference": -16.9, "mean_absolute_difference_as_percent_of_the_mean_size": 9.4, "mean_absolute_difference_in_changes_between_members_as_percent_of_their_mean_size": 9.3}, "PBEsol against HSE06": {"on_each_member's_sign": {"agree": 13, "disagree": 0}, "on_each_pair's_order": {"agree": 75, "disagree": 2, "too_close_to_tell": 1}, "mean_difference": 43.4, "mean_absolute_difference_as_percent_of_the_mean_size": 24.3, "mean_absolute_difference_in_changes_between_members_as_percent_of_their_mean_size": 27.9}}}, {"quantity": "the principal hyperfine coupling of ⁹¹Zr, for the shell and along the axis where it's largest in HSE06, in MHz", "methods_and_checks": ["These are calculated by DFT in VASP, in HSE06, a dielectric-dependent PBE0, r²SCAN and PBEsol, all at HSE06's static structure, with no spin–orbit coupling. Even in the hybrids, a small isotropic part can be off by tens of per cent or more for that reason, as each record's tests on radicals show. Each cell has one k-point. For the same spin density a coupling goes as 1/S. Against measured couplings, HSE06's median error in size was 7% for nuclei other than transition-metal guests' own, which passed our check, and 39% for those, which missed it: d³ and d⁵ ions were too small, and the d⁷ and d⁸ ions of Co, Ni and Cu too large."], "members": [{"member": "Al_Hf, S = 1/2", "note": "a small coupling of Zr is rough; never the lowest charge", "HSE06": 6.1, "DD-PBE0": 6.3, "r²SCAN": 5.48, "PBEsol": 4.65}, {"member": "Al_Zr, S = 1/2", "note": "a small coupling of Zr is rough; never the lowest charge", "HSE06": 4.86, "DD-PBE0": 4.99, "r²SCAN": 5.62, "PBEsol": 6.2}, {"member": "F_O, S = 1/2", "note": "on site 1 of O's 4 kinds (1 Hf and 2 Zr at a mean 2.11 Å in the crystal); a small coupling of Zr is rough; the PAW file's error in its metal's a is large", "HSE06": 80.6, "DD-PBE0": 82.9, "r²SCAN": 63.1, "PBEsol": 49.2}, {"member": "Ga_Hf, S = 1/2", "note": "a small coupling of Zr is rough; never the lowest charge", "HSE06": 7.41, "DD-PBE0": 7.06, "r²SCAN": 7.68, "PBEsol": 6.76}, {"member": "H_i, S = 1/2", "note": "a small coupling of Zr is rough; the PAW file's error in its metal's a is large; never the lowest charge", "HSE06": 95.6, "DD-PBE0": 98.7, "r²SCAN": 79.8, "PBEsol": 63.8}, {"member": "La_Hf, S = 1/2", "note": "a small coupling of Zr is rough; never the lowest charge", "HSE06": 3.65, "DD-PBE0": 3.03, "r²SCAN": 3.99, "PBEsol": 4.2}, {"member": "La_Zr, S = 1/2", "note": "a small coupling of Zr is rough; never the lowest charge", "HSE06": 7.25, "DD-PBE0": 6.84, "r²SCAN": 7.04, "PBEsol": 6.45}, {"member": "N_O, S = 1/2", "note": "on site 1 of O's 4 kinds (1 Hf and 2 Zr at a mean 2.11 Å in the crystal); a small coupling of Zr is rough", "HSE06": 12.3, "DD-PBE0": 11.4, "r²SCAN": 12.7, "PBEsol": 9.97}, {"member": "Sc_Hf, S = 1/2", "note": "a small coupling of Zr is rough; never the lowest charge", "HSE06": 7.3, "DD-PBE0": 7.04, "r²SCAN": 7.44, "PBEsol": 7.02}, {"member": "Ta_Hf, S = 1/2", "note": "a small coupling of Zr is rough; the PAW file's error in its metal's a is large", "HSE06": -3.9, "DD-PBE0": -3.92, "r²SCAN": -2.31, "PBEsol": -3.18}, {"member": "W_Hf, S = 1", "note": "a small coupling of Zr is rough; the PAW file's error in its metal's a is large", "HSE06": -7.63, "DD-PBE0": -7.67, "r²SCAN": -6.81, "PBEsol": -8.62}, {"member": "Y_Hf, S = 1/2", "note": "a small coupling of Zr is rough; never the lowest charge", "HSE06": 7.34, "DD-PBE0": 6.89, "r²SCAN": 7.05, "PBEsol": 6.89}, {"member": "Y_Zr, S = 1/2", "note": "a small coupling of Zr is rough; never the lowest charge", "HSE06": 5.0, "DD-PBE0": 5.33, "r²SCAN": 5.77, "PBEsol": 6.28}], "agreement": {"margin": 1.0, "all methods": {"on_each_member's_sign": {"agree": 13, "disagree": 0}, "on_each_pair's_order": {"agree": 56, "disagree": 2, "too_close_to_tell": 20}}, "DD-PBE0 against HSE06": {"on_each_member's_sign": {"agree": 13, "disagree": 0}, "on_each_pair's_order": {"agree": 66, "disagree": 0, "too_close_to_tell": 12}, "mean_difference": 0.232, "mean_absolute_difference_as_percent_of_the_mean_size": 3.7, "mean_absolute_difference_in_changes_between_members_as_percent_of_their_mean_size": 4.1}, "r²SCAN against HSE06": {"on_each_member's_sign": {"agree": 13, "disagree": 0}, "on_each_pair's_order": {"agree": 69, "disagree": 0, "too_close_to_tell": 9}, "mean_difference": -2.26, "mean_absolute_difference_as_percent_of_the_mean_size": 15.9, "mean_absolute_difference_in_changes_between_members_as_percent_of_their_mean_size": 19.1}, "PBEsol against HSE06": {"on_each_member's_sign": {"agree": 13, "disagree": 0}, "on_each_pair's_order": {"agree": 60, "disagree": 2, "too_close_to_tell": 16}, "mean_difference": -5.1, "mean_absolute_difference_as_percent_of_the_mean_size": 29.7, "mean_absolute_difference_in_changes_between_members_as_percent_of_their_mean_size": 35.1}}}]}